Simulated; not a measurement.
{"material": "amorphous Ge₂₄Sb₂₃Te₅₃", "family": "chalcogenide glasses", "design": {"Ge": 24, "As": 0, "Sb": 23, "Si": 0, "Ga": 0, "chalcogens": {"Te": 100}}, "nominal_atomic_percent": {"Ge": 24, "Sb": 23, "Te": 53.0}, "method": "One small cell of this glass, which a learned potential quenched from the melt. r²SCAN-D3 in the DFT code relaxed the atoms without spin, in a cell whose volume the potential had set, and HSE06 was run on the result. A gap lies between a cell's highest filled and lowest empty levels at Γ. The gap without tail states leaves about four orbitals per hundred atoms out of each band. The formation energy is from the elements' crystals, with no correction. The quench is many orders of magnitude faster than any real melt's, and the glass has no hydrogen or pores, so a deposited film may be denser or lighter. This composition may crystallise or unmix when it is really melted. In tests r²SCAN-D3 lowered the potential's resting cells by 20 to 75 meV/atom, so the potential's structures are approximate.", "check_against_measurements": "None of these values has been checked against measurements.", "atoms_in_the_cell": {"Ge": 19, "Sb": 18, "Te": 41}, "shows_crystalline_order": false, "formation_energy_ev_per_atom": 0.023, "r2scan_gap_ev": 0.241, "r2scan_gap_without_tail_states_ev": 0.807, "hse06_gap_ev": 0.376, "hse06_gap_without_tail_states_ev": 1.058, "relaxation": {"converged": true, "steps": 9, "energy_change_ev": -1.683, "largest_force_left_ev_per_angstrom": 0.046}, "structure_from_the_learned_potential": {"cubic_cell_side_angstrom": 13.614, "positions_angstrom": {"Ge": [[9.186, 4.869, 4.004], [1.737, 6.424, 12.796], [12.199, 0.568, 11.644], [3.028, 9.921, 12.171], [0.187, 11.764, 0.595], [7.507, 8.808, 3.455], [5.288, 6.449, 6.157], [4.192, 10.366, 4.375], [9.17, 8.428, 1.584], [9.164, 8.323, 10.945], [13.161, 3.967, 10.043], [2.065, 1.988, 6.353], [0.629, 12.395, 4.816], [6.578, 1.3, 8.969], [13.348, 5.815, 8.279], [5.525, 3.848, 6.43], [11.358, 1.652, 4.801], [11.339, 2.833, 6.969], [11.697, 5.47, 0.564]], "Sb": [[10.108, 10.775, 0.612], [5.685, 0.19, 2.43], [1.138, 2.474, 13.51], [5.652, 3.534, 12.351], [12.886, 9.26, 1.281], [1.968, 11.886, 8.529], [8.925, 2.617, 8.446], [11.88, 9.598, 6.348], [5.903, 8.452, 12.564], [2.136, 9.026, 7.743], [1.38, 6.184, 4.724], [4.586, 11.805, 0.594], [9.43, 12.812, 7.427], [4.117, 5.926, 3.751], [10.978, 10.344, 11.454], [8.202, 3.39, 0.254], [3.886, 13.596, 12.027], [9.538, 13.254, 4.513]], "Te": [[0.619, 4.781, 1.437], [2.864, 7.771, 10.597], [2.146, 12.495, 2.157], [12.535, 7.627, 12.551], [12.712, 12.146, 7.291], [11.893, 5.264, 6.155], [3.991, 2.317, 0.74], [11.999, 0.053, 0.737], [4.483, 2.774, 8.586], [8.456, 6.881, 13.142], [9.918, 12.939, 10.838], [4.407, 11.434, 10.119], [7.037, 4.758, 2.369], [0.773, 11.519, 11.685], [7.846, 7.159, 5.542], [7.901, 2.769, 5.79], [1.947, 3.859, 11.172], [10.821, 3.1, 2.696], [1.261, 9.048, 4.881], [11.321, 11.248, 3.753], [7.723, 4.914, 9.596], [13.254, 1.814, 8.486], [2.032, 8.498, 1.096], [10.997, 7.029, 2.855], [2.261, 5.678, 7.382], [10.049, 6.441, 9.349], [6.874, 11.36, 4.029], [6.547, 12.784, 7.528], [3.093, 12.977, 6.115], [4.406, 5.885, 0.011], [5.09, 8.481, 2.438], [6.822, 8.782, 9.891], [4.926, 9.223, 6.768], [7.296, 10.952, 13.078], [9.295, 10.016, 7.449], [6.615, 0.677, 11.52], [0.289, 1.442, 4.216], [8.187, 0.682, 1.313], [12.886, 8.347, 8.915], [11.341, 3.234, 11.831], [3.95, 2.944, 4.501]]}}, "structure_relaxed_by_dft": {"cubic_cell_side_angstrom": 13.614, "positions_angstrom": {"Ge": [[9.303, 4.787, 4.103], [1.58, 6.389, 13.007], [12.342, 0.464, 11.532], [3.214, 9.896, 12.053], [0.163, 11.676, 0.623], [7.441, 8.803, 3.261], [5.375, 6.543, 6.157], [4.062, 10.515, 4.494], [9.314, 8.538, 1.559], [8.936, 8.348, 10.938], [13.309, 3.87, 9.942], [2.284, 2.304, 6.477], [0.564, 12.462, 5.059], [6.552, 1.287, 8.893], [13.398, 5.827, 8.287], [5.767, 3.89, 6.134], [11.432, 1.567, 4.695], [11.334, 2.891, 6.842], [11.615, 5.247, 0.94]], "Sb": [[9.97, 11.067, 0.555], [5.726, 13.494, 2.528], [0.962, 2.526, 13.408], [5.51, 3.632, 12.264], [12.884, 9.13, 1.297], [2.126, 11.848, 8.638], [8.927, 2.587, 8.278], [11.786, 9.505, 6.501], [5.729, 8.305, 12.812], [2.237, 8.999, 7.753], [1.441, 6.499, 4.607], [4.509, 11.778, 0.527], [9.54, 12.804, 7.479], [4.183, 5.982, 3.702], [10.915, 10.262, 11.469], [7.922, 3.458, 0.311], [3.948, 0.001, 11.901], [9.609, 13.161, 4.521]], "Te": [[0.622, 4.698, 1.592], [2.702, 7.8, 10.566], [2.133, 12.522, 2.134], [12.28, 7.544, 12.657], [12.698, 12.047, 7.497], [11.883, 5.385, 6.238], [3.906, 2.283, 0.571], [12.053, 0.062, 0.632], [4.606, 2.91, 8.355], [8.4, 6.949, 13.222], [9.965, 12.926, 10.88], [4.63, 11.37, 10.123], [7.14, 4.962, 2.524], [1.151, 11.686, 11.814], [7.826, 7.319, 5.4], [7.942, 2.396, 5.616], [2.017, 3.799, 11.088], [10.716, 2.961, 2.595], [1.384, 9.345, 4.866], [11.142, 10.998, 3.778], [7.708, 4.994, 9.191], [13.219, 1.824, 8.309], [1.99, 8.508, 1.109], [10.936, 6.981, 3.01], [2.229, 5.655, 7.225], [10.064, 6.579, 9.318], [7.018, 11.372, 4.075], [6.589, 12.843, 7.359], [3.061, 13.082, 6.292], [4.294, 5.885, 0.1], [4.93, 8.651, 2.526], [6.412, 8.092, 10.087], [4.942, 9.32, 6.785], [7.238, 10.819, 13.192], [9.242, 10.031, 7.64], [6.687, 0.819, 11.471], [0.389, 1.504, 4.331], [7.981, 0.709, 1.095], [12.929, 8.297, 9.053], [11.671, 3.192, 11.897], [3.987, 2.958, 4.354]]}}, "run_times": ["a learned potential's quench at 0.5 K/ps in LAMMPS, 4 melts to a run, 4 runs (400 atoms): 7,332 to 8,342 s each on 4 vCPUs (AMD EPYC).", "a learned potential's quench of 6 small cells in LAMMPS (79 atoms): 287 s on 4 vCPUs (AMD EPYC).", "r²SCAN-D3 relaxation, 6 runs (78 to 79 atoms): 100 to 502 s each on 16 vCPUs (AMD EPYC, Intel Xeon).", "r²SCAN-D3 single point, 6 runs (78 to 79 atoms): 10 to 13 s each on 16 vCPUs (AMD EPYC).", "HSE06 single point, 6 runs (78 to 79 atoms): 34 to 54 s each on 16 vCPUs (AMD EPYC, Intel Xeon)."]}